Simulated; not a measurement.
{"property": "how strain changes a point defect's energies", "host": "silicon", "formula": "Si", "defect": "an interstitial Ag", "symbol": "Ag_i", "method": "Plane-wave PAW DFT, in a supercell of 256 sites with one k-point away from Γ, Gaussian smearing of 0.01 eV and no symmetry, at 0 K and without vibrations, dispersion or spin–orbit coupling. Each charge starts from its own lowest site, structure and spin, which a search of many sites, rebonded shapes and random moves had found in r²SCAN and HSE06, without strain. HSE06 relaxed the atoms to 0.005 eV/Å without strain, and to 0.01 at each strain of the series. DD-r²SCAN and r²SCAN each moved the atoms again, without strain. Each method has its own lattice and elastic constants, and its cutoff's middle is 390 eV in HSE06, 450 eV in DD-r²SCAN and 450 eV in r²SCAN. DD-r²SCAN is a dielectric-dependent global hybrid on r²SCAN, whose 8.5% of exact exchange is the inverse of r²SCAN's optical permittivity. G₀W₀ gives only the slope of the host's gap, on r²SCAN's orbitals and lattice and among 6×6×6 k-points, and warned that its gap or screening isn't converged. Each relaxed cell was searched for lower electronic states. A strained one starts from the unstrained structure and magnetic order, so another form may come lower under strain. Dipoles come from the stress less the perfect supercell's, averaged over the defect's own symmetry. Charged formation energies have Kumagai and Oba's correction, with r²SCAN's static permittivity and its slope in the strain. Their dipoles take the band edge's own slope, in place of the program's estimated offset.", "known_error": "Against measurements, and as a share of their mean size, HSE06 missed the volumes of 12 dopants in Si, Ge, GaAs and diamond by 20% on average, the pressure shifts of 16 levels in Si, Ge, GaAs and InP by 19%, and the traceless dipoles of 6 defects in Si and diamond by 26%, with every clear sign right. Most of those levels' shifts are largely the band's own. No other host was checked, and so no oxide or nitride.", "definitions": "Strain and stress are positive in tension. The conventional cell's a lies along x and its b in the plane of x and y, and tensors are listed as xx, yy, zz, yz, xz and xy. The elastic dipole is minus the formation energy's slope in the strain, with the atoms' chemical potentials fixed. The relaxation volume is that energy's slope in the pressure, where 1 Å³ is 6.24 meV/GPa. It's the crystal's change of volume at a fixed number of sites. An atom's listed neighbours are only its nearest, and may leave out bonds that are over about a tenth longer. A charged defect's values depend on where its electrons go, and have the Fermi level tied to the valence band's top unless they name the conduction band. Where a strain splits either edge, dipoles and slopes take its mean, while the series takes the highest valence state and the lowest conduction one. Under biaxial strain the crystal is a film on the named plane with a free face, and under uniaxial stress a bar along the named direction with free sides, both by linear elasticity.", "notes": [], "host_crystal": {"space_group": "Fd-3m", "a_b_c_Å": {"HSE06": [5.439, 5.439, 5.439], "DD-r²SCAN": [5.438, 5.438, 5.438], "r²SCAN": [5.444, 5.444, 5.444]}, "volume_per_atom_Å3": {"HSE06": 20.11, "DD-r²SCAN": 20.1, "r²SCAN": 20.17}, "bulk_modulus_GPa": {"HSE06": 98, "DD-r²SCAN": 99, "r²SCAN": 97}, "elastic_constants_in_HSE06_GPa": {"C11": 169, "C12": 63, "C44": 81}, "band_gap_eV": {"HSE06": 1.14, "DD-r²SCAN": 1.13, "r²SCAN": 0.77}, "gap_under_pressure_meV_per_GPa": {"HSE06": -17.8, "DD-r²SCAN": -17.0, "r²SCAN": -17.7, "G₀W₀": -15.4}, "dipole_to_add_per_unit_charge_for_the_conduction_band_in_HSE06_eV": [-1.7, -1.7, -1.7, 0.0, 0.0, 0.0]}, "states": [{"charge": 1, "net_spin_μB": 0, "structure_in_HSE06": {"point_group_within_0.04_Å": "-43m", "in_words": "One Ag lies between the sites, with 4 Si at 2.50 Å and 6 Si at 2.78 Å.", "nearest_atoms_Å": ["Ag 0.00 0.00 0.00", "Si -1.44 1.44 1.44", "Si -1.44 -1.44 -1.44", "Si 1.44 1.44 -1.44", "Si 1.44 -1.44 1.44", "Si 0.00 -2.78 0.00", "Si -2.78 0.00 0.00", "Si 0.00 2.78 0.00", "Si 2.78 0.00 0.00", "Si 0.00 0.00 -2.78", "Si 0.00 0.00 2.78"]}, "Bader_charges_and_volumes_in_HSE06": "Ag -0.03 e and 16.5 Å³", "elastic_dipole_eV": {"HSE06": [8.8, 8.8, 8.8, 0.0, 0.0, 0.0], "DD-r²SCAN": [8.7, 8.7, 8.7, 0.0, 0.0, 0.0], "r²SCAN": [8.6, 8.6, 8.6, 0.0, 0.0, 0.0]}, "relaxation_volume_Å3": {"HSE06": 14.4, "DD-r²SCAN": 14.1, "r²SCAN": 14.2}, "relaxation_volume_with_the_Fermi_level_at_the_conduction_band_Å3": {"HSE06": 11.6, "DD-r²SCAN": 11.4, "r²SCAN": 11.4}, "slopes_of_the_formation_energy": {"meV_per_%_of_biaxial_strain": {"(0 0 1)": {"HSE06": -111, "DD-r²SCAN": -110, "r²SCAN": -109}}, "meV_per_%_of_strain_under_uniaxial_stress": {"[1 1 0]": {"HSE06": -52, "DD-r²SCAN": -52, "r²SCAN": -51}}}}], "agreement_of_the_methods": "Each of the defect's volumes and slopes has 3 methods. Of the 4 that aren't close to zero, they agree on every sign, and their range is a median 2% of the largest size.", "series_in_HSE06": {"hydrostatic_pressure": {"volume_change_%": [-1.5, 0.0, 1.5], "pressure_GPa": [1.52, 0.0, -1.42], "band_gap_eV": [1.109, 1.136, 1.162], "charge_+1": {"change_in_formation_energy_meV": [135, 0, -129], "the_same_at_the_conduction_band_meV": [108, 0, -103], "mean_distance_from_Ag_to_its_10_nearest_Si_Å": [2.655, 2.667, 2.679]}}, "biaxial_strain_on_(0 0 1)": {"strain_%": [-2.0, -1.0, 0.0, 1.0, 2.0], "stress_GPa": [-3.92, -1.9, 0.0, 1.8, 3.49], "volume_change_per_unit_strain": 1.26, "band_gap_eV": [0.89, 1.015, 1.136, 0.965, 0.799], "rise_of_the_valence_top_beyond_its_mean_slope_meV": [97, 46, 0, 86, 169], "what_spin–orbit_coupling_would_add_to_that_rise_meV": [0, 0, 0, -14, -16], "charge_+1": {"change_in_formation_energy_meV": [324, 158, 0, -24, -48], "the_same_at_the_conduction_band_meV": [78, 37, 0, -195, -385], "mean_distance_from_Ag_to_its_10_nearest_Si_Å": [2.647, 2.657, 2.667, 2.677, 2.687]}}, "uniaxial_stress_along_[1 1 0]": {"strain_%": [-1.0, 0.0, 1.0], "stress_GPa": [-1.76, 0.0, 1.7], "volume_change_per_unit_strain": 0.59, "band_gap_eV": [1.027, 1.136, 1.048], "rise_of_the_valence_top_beyond_its_mean_slope_meV": [74, 0, 40], "what_spin–orbit_coupling_would_add_to_that_rise_meV": [-13, 0, -5], "charge_+1": {"change_in_formation_energy_meV": [125, 0, -13], "the_same_at_the_conduction_band_meV": [16, 0, -101], "mean_distance_from_Ag_to_its_10_nearest_Si_Å": [2.662, 2.667, 2.672]}}}, "run_times": ["HSE06 relaxation and search for lower states of the perfect supercell, in the DFT code (256 atoms): 30 s on one H200.", "HSE06 relaxation and search for lower states, in the DFT code (257 atoms): 38 s on one H200.", "HSE06 relaxations and searches for lower states under strain of the perfect supercell, in the DFT code, 2 runs (256 atoms): 59 to 105 s each on one H100.", "HSE06 relaxations and searches for lower states under strain of the perfect supercell, in the DFT code (256 atoms): 61 s on one H200.", "HSE06 relaxations and searches for lower states under strain, in the DFT code (257 atoms): 277 s on one H200.", "DD-r²SCAN relaxation and search for lower states of the perfect supercell, in the DFT code (256 atoms): 47 s on one H200.", "DD-r²SCAN relaxation and search for lower states, in the DFT code (257 atoms): 66 s on one H200.", "r²SCAN relaxation and search for lower states of the perfect supercell, in the DFT code (256 atoms): 158 s on 16 vCPUs (AMD EPYC).", "r²SCAN relaxation and search for lower states, in the DFT code (257 atoms): 215 s on 16 vCPUs (AMD EPYC)."]}